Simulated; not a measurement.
{"material": "R-3 ZnPtF₆(01-12) on R-3m B₆O(0001)", "family": "junctions of semiconductors and insulators", "design": {"substrate": "B6O", "film": "ZnPtF6", "fit": 1}, "method": "One abrupt interface between two stoichiometric slabs in vacuum, at 0 K, with the film strained to the substrate. Each crystal was relaxed beforehand in r²SCAN+rVV10 in VASP. The learned potential PET-MAD ranked its faces and endings, and with D3 chose the arrangement, and but for a ferromagnet set the film's thinning and inner displacements and each slab's far face, which DFT holds as they are. r²SCAN+rVV10 in our DFT code (PAW, 480 eV, dipole correction) relaxed up to 6 Å on each side of the interface, and the same atoms of each slab alone, for up to three pairs of endings. The values are those of the pair with the highest work of separation less what its two cuts cost in the potential. Band edges are those of the unstrained bulk crystals in HSE06, plus any spin–orbit shift from r²SCAN in VASP, lined up by the atoms' potentials in each slab's middle, and followed to the interface along any field there.", "check_against_measurements": {"summary": "The valence offsets were compared with published measurements on 103 pairs, whatever face was measured, and the conduction offsets on 40, many of them derived from measured gaps. They were 0.91 and 0.93 eV off (root mean square). Half of the valence offsets were within 0.38 eV, but 19 missed by over 1 eV, and the worst by 3.9 eV. Sorted afterwards, those with a face that is said to be made neutral by a partly filled plane, or with a warning of a field, did no better than predicting no change, and those with a gap of over 6 eV were about 1.2 eV off. The work and the dipole are unchecked. About a fifth of the library was added after this comparison: most of its magnets, ordered alloys and semimetals, every crystal of over 24 atoms, and those with Pr, Nd or a noble gas.", "properties": {"valence offset": {"bar": "missed, with a mean error in a change of 0.92 eV, against a bar of 0.35 and 1.76 for predicting no change", "least_change_taken_as_resolved": "0.95 eV"}, "conduction offset": {"bar": "missed, with a mean error in a change of 0.70 eV, against a bar of 0.35 and 1.42 for predicting no change", "least_change_taken_as_resolved": "0.95 eV"}}}, "warnings": ["Nothing tests whether the two crystals would react, or whether this interface could be grown. Other faces, endings or oxygen contents can give very different values."], "caution": "Some of these results are doubtful; see the notes after them.", "substrate": {"formula": "B6O", "space_group": "R-3m", "lattice_lengths_A": [5.373, 5.373, 12.259], "face": "(0001)", "cells_in_the_ending": 1, "outer_planes_before_relaxing": "B₃, B₃O at 1.0 Å, B₃O at 1.8 Å, B₃ at 2.8 Å", "hse06_gap_eV": 2.8, "spin_orbit_coupling_included": false, "bare_ionisation_energy_eV": 7.45, "bare_electron_affinity_eV": 4.65}, "film": {"formula": "ZnPtF6", "space_group": "R-3", "lattice_lengths_A": [4.885, 4.885, 13.763], "face": "(01-12)", "cells_in_the_ending": 1, "outer_planes_before_relaxing": "F, F₂ at 1.2 Å, ZnPt at 1.8 Å, F₂ at 2.4 Å", "hse06_gap_eV": 4.27, "spin_orbit_coupling_included": true, "bare_ionisation_energy_eV": 10.25, "bare_electron_affinity_eV": 5.99}, "fit": "2 cells of ZnPtF₆(01-12) on 2 of B₆O(0001), with [01-1-1] along [11-20], in 50.0 Å² and 192 atoms; the film is strained by −0.2% and −4.7% in the plane and +1.2% along its normal", "values": {"valence_offset_eV": -0.05, "conduction_offset_eV": 1.42, "work_of_separation_J_per_m2": 1.88, "shortest_distance_across_A": 1.37, "interface_dipole_eV": 2.75, "alignment": "between types I and II, as the two valence edges are nearly level"}, "standard_errors": {}, "definitions": {"valence_offset_eV": "The film's valence edge less the substrate's.", "conduction_offset_eV": "The film's conduction edge less the substrate's.", "work_of_separation_J_per_m2": "The energy to part the interface into two relaxed slabs, with the film still strained.", "shortest_distance_across_A": "The shortest distance between an atom of the substrate and one of the film.", "interface_dipole_eV": "How far joining raises the film's levels against the substrate's, from where a common vacuum level puts them."}, "search": ["the learned potential PET-MAD, with D3's dispersion, relaxed 32 placings, and has a work of separation of 1.89 J/m² for this one", "B₆O ends, before relaxing and in one cell of its face, in B₃, B₃O at 1.0 Å, B₃O at 1.8 Å, B₃ at 2.8 Å", "ZnPtF₆ ends, before relaxing and in one cell of its face, in F, F₂ at 1.2 Å, ZnPt at 1.8 Å, F₂ at 2.4 Å"], "other_endings": [], "bonding": "shortest distance across 1.37 Å (F–B, the film's atom first); contacts within 1.17 times their covalent radii and 0.7 Å of both atoms' shortest: F–B 4.0 per nm² at 1.37 Å", "structure": {"cell_A": [[5.373, 0.0, 0.0], [0.0, 9.306, 0.0], [0.0, 0.0, 48.0]], "symbols": "B B B O B B B B B B O B B B B B B O B B B B B B O B B B B B B O B B B B B B O B B B B B B O B B B B B B O B B B B B B O B B B B B B O B B B B B B O B B B B B B O B B B B B B O B B B B B B O B B B B B B O B B B B B B O B B B F F F Zn Pt F F F F F F Zn Pt F F F F F F Zn Pt F F F F F F Zn Pt F F F F F F Zn Pt F F F F F F Zn Pt F F F F F F Zn Pt F F F F F F Zn Pt F F F F F F Zn Pt F F F F F F Zn Pt F F F", "substrate_atoms": 112, "positions_from_the_learned_potential_A": [[2.69, 2.49, 6.77], [1.87, 1.08, 6.77], [3.5, 1.08, 6.77], [0.0, 3.1, 7.52], [0.0, 4.55, 7.73], [4.12, 2.38, 7.73], [1.26, 2.38, 7.73], [2.69, 3.2, 8.39], [1.26, 0.73, 8.39], [4.12, 0.73, 8.38], [0.0, 0.0, 8.68], [2.69, 0.53, 9.42], [3.57, 2.06, 9.42], [1.8, 2.06, 9.42], [0.0, 4.13, 10.73], [4.48, 2.59, 10.73], [0.89, 2.59, 10.73], [0.0, 0.0, 11.56], [0.0, 1.47, 11.79], [1.41, 3.92, 11.79], [3.96, 3.92, 11.79], [2.69, 0.08, 12.43], [3.96, 2.29, 12.43], [1.41, 2.29, 12.43], [2.69, 1.55, 12.66], [0.0, 2.07, 13.49], [0.89, 3.62, 13.49], [4.48, 3.62, 13.49], [0.0, 1.03, 14.81], [1.8, 4.14, 14.81], [3.58, 4.14, 14.81], [2.69, 1.55, 15.65], [2.69, 3.02, 15.87], [1.41, 0.82, 15.87], [3.96, 0.82, 15.87], [0.0, 1.63, 16.52], [1.27, 3.84, 16.52], [4.1, 3.84, 16.52], [0.0, 3.1, 16.75], [2.68, 3.63, 17.58], [0.89, 0.52, 17.58], [4.48, 0.51, 17.57], [2.69, 2.58, 18.89], [1.81, 1.05, 18.9], [3.58, 1.04, 18.87], [0.0, 3.11, 19.66], [5.36, 4.57, 19.93], [4.11, 2.37, 19.93], [1.26, 2.39, 19.91], [2.69, 3.21, 20.58], [1.26, 0.74, 20.6], [4.11, 0.74, 20.57], [0.0, 0.01, 20.82], [2.71, 0.64, 21.55], [3.51, 2.02, 21.54], [1.81, 2.08, 21.61], [0.0, 7.15, 6.77], [4.56, 5.73, 6.77], [0.81, 5.73, 6.77], [2.69, 7.76, 7.52], [2.69, 9.21, 7.73], [1.43, 7.03, 7.73], [3.94, 7.03, 7.73], [5.37, 7.86, 8.39], [3.94, 5.38, 8.39], [1.43, 5.38, 8.38], [2.69, 4.65, 8.68], [0.0, 5.19, 9.42], [0.88, 6.71, 9.42], [4.49, 6.71, 9.42], [2.69, 8.78, 10.73], [1.8, 7.24, 10.73], [3.58, 7.24, 10.73], [2.69, 4.65, 11.56], [2.69, 6.12, 11.79], [4.1, 8.57, 11.79], [1.27, 8.57, 11.79], [0.0, 4.73, 12.43], [1.27, 6.94, 12.43], [4.1, 6.94, 12.43], [0.0, 6.2, 12.66], [2.69, 6.73, 13.49], [3.58, 8.27, 13.49], [1.8, 8.27, 13.49], [2.69, 5.68, 14.81], [4.48, 8.79, 14.81], [0.89, 8.79, 14.81], [0.0, 6.2, 15.65], [0.0, 7.68, 15.87], [4.1, 5.47, 15.87], [1.27, 5.47, 15.87], [2.69, 6.28, 16.52], [3.96, 8.49, 16.52], [1.41, 8.49, 16.52], [2.69, 7.75, 16.75], [5.37, 8.28, 17.58], [3.57, 5.17, 17.57], [1.79, 5.17, 17.58], [5.37, 7.23, 18.89], [4.47, 5.7, 18.87], [0.88, 5.7, 18.89], [2.68, 7.76, 19.67], [2.69, 9.22, 19.93], [1.42, 7.04, 19.9], [3.95, 7.03, 19.94], [5.37, 7.86, 20.58], [3.95, 5.4, 20.57], [1.42, 5.38, 20.58], [2.69, 4.66, 20.83], [5.35, 5.29, 21.54], [0.88, 6.72, 21.6], [4.55, 6.68, 21.56], [4.07, 3.83, 41.23], [4.82, 1.55, 40.11], [2.13, 2.34, 40.13], [1.1, 0.87, 39.31], [3.81, 3.1, 39.5], [0.14, 3.84, 38.9], [2.81, 4.66, 38.92], [3.52, 2.34, 37.68], [0.84, 1.6, 37.51], [1.56, 3.89, 36.41], [4.27, 4.71, 36.39], [3.28, 3.09, 35.8], [0.58, 0.78, 35.76], [2.26, 1.52, 35.15], [5.0, 2.34, 35.14], [0.33, 4.67, 34.0], [3.05, 3.86, 33.9], [3.74, 1.54, 32.76], [1.11, 2.36, 32.74], [0.1, 0.78, 32.12], [2.79, 3.1, 32.12], [4.47, 3.85, 31.5], [1.84, 4.66, 31.49], [2.54, 2.34, 30.35], [5.26, 1.54, 30.25], [0.58, 3.87, 29.11], [3.32, 4.68, 29.09], [2.31, 3.09, 28.53], [4.99, 0.79, 28.49], [1.3, 1.55, 27.8], [3.99, 2.32, 27.8], [4.78, 4.62, 26.71], [2.15, 3.91, 26.41], [2.67, 1.64, 25.14], [5.36, 2.48, 25.28], [4.43, 0.78, 25.0], [1.68, 3.25, 24.65], [3.34, 4.08, 23.95], [0.65, 4.83, 24.08], [1.03, 2.55, 22.7], [4.07, 8.48, 41.23], [4.82, 6.2, 40.11], [2.13, 7.0, 40.13], [1.1, 5.53, 39.31], [3.81, 7.75, 39.5], [0.14, 8.5, 38.9], [2.81, 0.0, 38.92], [3.52, 7.0, 37.68], [0.84, 6.25, 37.51], [1.56, 8.54, 36.41], [4.27, 0.05, 36.39], [3.28, 7.74, 35.8], [0.58, 5.43, 35.76], [2.26, 6.18, 35.15], [5.0, 6.99, 35.14], [0.33, 0.01, 34.0], [3.05, 8.52, 33.9], [3.74, 6.2, 32.76], [1.11, 7.01, 32.74], [0.1, 5.43, 32.12], [2.79, 7.76, 32.12], [4.47, 8.5, 31.5], [1.84, 0.01, 31.49], [2.54, 6.99, 30.35], [5.26, 6.19, 30.25], [0.58, 8.52, 29.11], [3.32, 0.03, 29.09], [2.31, 7.74, 28.53], [5.0, 5.44, 28.49], [1.31, 6.18, 27.82], [4.0, 6.97, 27.79], [4.68, 9.28, 26.71], [1.93, 8.61, 26.46], [2.66, 6.34, 25.32], [5.33, 7.15, 25.22], [4.36, 5.43, 25.04], [1.69, 7.9, 24.68], [3.39, 8.67, 24.02], [0.64, 0.12, 23.96], [1.72, 7.14, 22.65]], "relaxed_positions_A": [[2.69, 2.49, 6.77], [1.87, 1.08, 6.77], [3.5, 1.08, 6.77], [0.0, 3.1, 7.52], [0.0, 4.55, 7.73], [4.12, 2.38, 7.73], [1.26, 2.38, 7.73], [2.69, 3.2, 8.39], [1.26, 0.73, 8.39], [4.12, 0.73, 8.38], [0.0, 0.0, 8.68], [2.69, 0.53, 9.42], [3.57, 2.06, 9.42], [1.8, 2.06, 9.42], [0.0, 4.13, 10.73], [4.48, 2.59, 10.73], [0.89, 2.59, 10.73], [0.0, 0.0, 11.56], [0.0, 1.47, 11.79], [1.41, 3.92, 11.79], [3.96, 3.92, 11.79], [2.69, 0.08, 12.43], [3.96, 2.29, 12.43], [1.41, 2.29, 12.43], [2.69, 1.55, 12.66], [0.0, 2.07, 13.49], [0.89, 3.62, 13.49], [4.48, 3.62, 13.49], [0.0, 1.03, 14.81], [1.8, 4.14, 14.81], [3.58, 4.14, 14.81], [2.69, 1.55, 15.65], [2.69, 3.02, 15.87], [1.41, 0.82, 15.87], [3.96, 0.82, 15.87], [0.0, 1.63, 16.52], [1.27, 3.84, 16.52], [4.1, 3.84, 16.52], [0.0, 3.1, 16.75], [2.69, 3.63, 17.58], [0.89, 0.51, 17.58], [4.48, 0.52, 17.57], [2.68, 2.57, 18.91], [1.8, 1.04, 18.91], [3.58, 1.04, 18.89], [-0.01, 3.11, 19.7], [5.36, 4.57, 19.96], [4.1, 2.37, 19.96], [1.25, 2.38, 19.94], [2.67, 3.2, 20.61], [1.25, 0.74, 20.61], [4.08, 0.75, 20.6], [-0.01, 0.01, 20.83], [2.68, 0.64, 21.56], [3.47, 2.02, 21.57], [1.76, 2.08, 21.64], [0.0, 7.15, 6.77], [4.56, 5.73, 6.77], [0.81, 5.73, 6.77], [2.69, 7.76, 7.52], [2.69, 9.21, 7.73], [1.43, 7.03, 7.73], [3.94, 7.03, 7.73], [5.37, 7.86, 8.39], [3.94, 5.38, 8.39], [1.43, 5.38, 8.38], [2.69, 4.65, 8.68], [0.0, 5.19, 9.42], [0.88, 6.71, 9.42], [4.49, 6.71, 9.42], [2.69, 8.78, 10.73], [1.8, 7.24, 10.73], [3.58, 7.24, 10.73], [2.69, 4.65, 11.56], [2.69, 6.12, 11.79], [4.1, 8.57, 11.79], [1.27, 8.57, 11.79], [0.0, 4.73, 12.43], [1.27, 6.94, 12.43], [4.1, 6.94, 12.43], [0.0, 6.2, 12.66], [2.69, 6.73, 13.49], [3.58, 8.27, 13.49], [1.8, 8.27, 13.49], [2.69, 5.68, 14.81], [4.48, 8.79, 14.81], [0.89, 8.79, 14.81], [0.0, 6.2, 15.65], [0.0, 7.68, 15.87], [4.1, 5.47, 15.87], [1.27, 5.47, 15.87], [2.69, 6.28, 16.52], [3.96, 8.49, 16.52], [1.41, 8.49, 16.52], [2.69, 7.75, 16.75], [5.37, 8.28, 17.58], [3.57, 5.17, 17.57], [1.79, 5.17, 17.58], [5.36, 7.23, 18.91], [4.47, 5.69, 18.89], [0.87, 5.7, 18.91], [2.68, 7.77, 19.7], [2.68, 9.23, 19.96], [1.42, 7.03, 19.95], [3.95, 7.03, 19.96], [5.36, 7.86, 20.61], [3.96, 5.4, 20.6], [1.42, 5.39, 20.61], [2.68, 4.66, 20.83], [5.35, 5.29, 21.56], [0.9, 6.73, 21.65], [4.56, 6.67, 21.56], [4.34, 4.08, 41.5], [5.09, 1.8, 40.38], [2.39, 2.59, 40.4], [1.36, 1.12, 39.58], [4.08, 3.35, 39.77], [0.4, 4.09, 39.17], [3.08, 4.91, 39.19], [3.79, 2.59, 37.95], [1.1, 1.85, 37.78], [1.82, 4.14, 36.68], [4.53, 4.95, 36.66], [3.54, 3.34, 36.07], [0.85, 1.03, 36.03], [2.52, 1.77, 35.42], [5.26, 2.59, 35.41], [0.59, 4.92, 34.27], [3.31, 4.11, 34.17], [4.01, 1.79, 33.03], [1.37, 2.61, 33.01], [0.37, 1.03, 32.39], [3.05, 3.35, 32.39], [4.73, 4.1, 31.77], [2.1, 4.91, 31.76], [2.8, 2.59, 30.62], [5.52, 1.79, 30.52], [0.84, 4.12, 29.38], [3.58, 4.93, 29.36], [2.56, 3.38, 28.68], [5.26, 1.02, 28.76], [1.56, 1.77, 28.12], [4.29, 2.55, 28.09], [5.09, 4.85, 27.01], [2.48, 4.12, 26.86], [2.77, 1.83, 25.42], [5.43, 2.64, 25.46], [4.47, 0.92, 25.3], [1.76, 3.44, 24.89], [3.43, 4.26, 24.18], [0.68, 4.98, 24.26], [0.92, 2.54, 22.63], [4.34, 8.73, 41.5], [5.09, 6.45, 40.38], [2.39, 7.24, 40.4], [1.36, 5.77, 39.58], [4.08, 8.0, 39.77], [0.4, 8.75, 39.17], [3.08, 0.25, 39.19], [3.79, 7.24, 37.95], [1.1, 6.5, 37.78], [1.82, 8.79, 36.68], [4.53, 0.3, 36.66], [3.54, 7.99, 36.07], [0.85, 5.68, 36.03], [2.52, 6.42, 35.42], [5.26, 7.24, 35.41], [0.59, 0.26, 34.27], [3.31, 8.77, 34.17], [4.01, 6.45, 33.03], [1.37, 7.26, 33.01], [0.37, 5.68, 32.39], [3.05, 8.01, 32.39], [4.73, 8.75, 31.77], [2.1, 0.26, 31.76], [2.8, 7.24, 30.62], [5.52, 6.44, 30.52], [0.84, 8.77, 29.38], [3.58, 0.28, 29.36], [2.57, 8.02, 28.71], [5.27, 5.67, 28.76], [1.57, 6.41, 28.14], [4.29, 7.2, 28.09], [5.03, 9.51, 27.0], [2.35, 8.79, 26.89], [2.76, 6.48, 25.55], [5.42, 7.27, 25.51], [4.44, 5.53, 25.33], [1.76, 8.06, 24.97], [3.44, 8.85, 24.28], [0.69, 0.27, 24.25], [1.72, 7.17, 22.65]], "largest_force_eV_per_A": 0.066}, "notes_on_the_results": {"known_limit": "An outer plane is only partly filled on ZnPtF₆(01-12) (which keeps F of a plane of F₂). Such a face's bare levels may be far from a real surface's, and so may the line-up where the crystals hardly bond. The comparison with measurements didn't count these among its partly filled polar planes. The crystals have begun to react or mix, which the values include, where atoms have lost at least half of their shortest bonds to their own crystal and are bonded to the other: 1 F of ZnPtF₆ (from Pt to B). Our DFT code often warns that a k-mesh, which is shifted off Γ, lacks the crystal's symmetry. For 107 bulk crystals with that warning, the HSE06 gaps were within 0.1 eV of VASP's. Its effect on the slabs is untested.", "warnings": ["The slab of B₆O carries a field, by which its levels are put 0.23 eV higher at the interface than in its middle. The values are less sure for that.", "Alone, the slab of B₆O has states deep in its gap, as a face that isn't fully reconstructed does. Its bare levels, the dipole and the work may therefore be far from a real surface's.", "The joined cell has next to no gap in r²SCAN, so the offsets depend on how the states there are filled."]}, "run_times": ["structure search with the learned potential PET-MAD and D3 (192 atoms): 474 s on 16 vCPUs (AMD EPYC).", "r²SCAN+rVV10 potentials and edges of a bulk crystal in our DFT code, 2 runs (8 to 14 atoms): 4 to 7 s each on 16 vCPUs (AMD EPYC).", "HSE06 band edges of a bulk crystal in our DFT code, 2 runs (8 to 14 atoms): 8 to 16 s each on 16 vCPUs (Intel Xeon).", "r²SCAN+rVV10 relaxation of a slab in our DFT code, 3 runs (80 to 192 atoms): 56 to 923 s each on 16 vCPUs (AMD EPYC, Intel Xeon).", "r²SCAN+rVV10 single point of a slab in our DFT code, 3 runs (80 to 192 atoms): 26 to 111 s each on 16 vCPUs (AMD EPYC, Intel Xeon)."]}